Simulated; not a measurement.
{"formula": "Cs2S2O7", "space_group": "C2/c", "property": "lattice thermal conductivity", "of": {"temperature_K": 300}, "method": {"name": "harmonic phonons by finite displacements in r²SCAN", "program": "Our DFT code for the forces and phonopy 4.13 for the interpolation, with our own scripts for the force constants and sums", "known_error": "In our tests of r²SCAN, 11 of 136 crystals with a measured structure had an imaginary mode, and in 7 crystals whose lowest mode was at 20i to 73i cm⁻¹, VASP's lay within 9 cm⁻¹ of it."}, "notes": ["Wavevectors q are in the reciprocal axes of the conventional cell.", "The remaining notes are on the crystal's structure and ground state.", "The gap in r²SCAN is typically 20 to 30% too narrow, by our tests."], "structure": {"cell": {"a": 13.516, "b": 7.917, "c": 7.995, "beta": 90.56}, "sites": [["Cs", "8f", 0.144, 0.1609, 0.3313], ["S", "8f", 0.0946, 0.312, 0.8397], ["O", "4e", 0, 0.5895, 0.25], ["O", "8f", 0.0538, 0.2093, 0.9726], ["O", "8f", 0.1401, 0.2118, 0.7088], ["O", "8f", 0.1539, 0.4537, 0.895]], "relaxed_in": "r²SCAN", "starting_structure": "a guess, made by putting other elements into another crystal's structure, and relaxing or resizing it with learned potentials"}, "values": {"conductivity_W_per_m_K": null}, "ground_state": {"method": "r²SCAN", "program": "our DFT code", "energy_above_hull_meV_per_atom": 0, "magnetic_order": "none"}, "notes_on_the_results": {"notes": ["No conductivity was calculated, since the Boltzmann equation needs every phonon to be real.", "There are imaginary modes at 1 of the 6 wavevectors that were calculated. The lowest calculated mode is 22i cm⁻¹ at the zone-boundary point q = (1, 0, 0). It has 62% of its kinetic energy on Cs, 25% on O and 14% on S. So the crystal would probably distort at 0 K, unless zero-point motion prevents it. Heat can make such a structure stable, which harmonic phonons can't show."]}, "run_times": {"this_property": ["Our DFT code, r²SCAN single point (22 atoms, 32 k-points): 19 s on 4 vCPUs (Intel Xeon).", "Our DFT code, r²SCAN single point, 151 runs: from 7 s (22 atoms, 32 k-points) to 92 s (44 atoms, 16 k-points) on 16 vCPUs (Intel Xeon), summing to 58 min.", "Our DFT code, r²SCAN DFPT permittivity and Born charges with their ground state (22 atoms, 24 k-points, further k-points of its own for the field's response): 16 s on 16 vCPUs (Intel Xeon).", "phonopy, phonon spectrum and thermal properties from given force constants (22 atoms): 5 s on 4 vCPUs (AMD EPYC).", "phonopy, phonon density of states from given force constants (22 atoms): 3 s on 4 vCPUs (AMD EPYC).", "Together these used 16 vCPU-hours."]}}